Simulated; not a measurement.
{"material": "P2₁/m Pt₆Si₅(001) on C2/m BaBiO₃(001)", "family": "metals on semiconductors and insulators", "design": {"substrate": "BaBiO3", "film": "Pt6Si5", "fit": 1}, "method": "One abrupt interface between two stoichiometric slabs in vacuum, at 0 K, with the film strained to the substrate. Indices are on the axes of each space group's standard setting. Each crystal was relaxed beforehand in r²SCAN+rVV10 in VASP. The learned potential PET-MAD ranked its faces and endings, and with D3 chose the arrangement, and but for magnetic metals and some other magnets set the film's thinning and inner displacements and each slab's far face, which DFT holds as they are. r²SCAN+rVV10 in our DFT code (PAW, 480 eV, dipole correction) relaxed up to 6 Å on each side of the interface, and the same atoms of each slab alone, for up to three pairs of endings. The values are those of the pair with the highest work of separation less the cost of its two cuts, which is the potential's less what the bare slabs gain in DFT. Band edges are those of the unstrained bulk crystals in HSE06, plus any spin–orbit shift from r²SCAN in VASP, lined up by the atoms' potentials in each slab's middle, and followed to the interface along any field there.", "check_against_measurements": {"summary": "The barriers were compared with published measurements on 249 pairs, whatever face was measured and with a pair's two barriers related by its measured gap, and were 0.45 eV off for electrons and 0.53 for holes (root mean square), with the largest misses on wide gaps. Their differences between two substrates under one metal beat predicting none, though for electrons only narrowly without the gaps of over 5 eV, but those between two metals on one substrate didn't: they were 0.44 eV off against 0.38, though 70% of those measured at 0.2 eV or more had the right sign. The works were compared with those of 62 pairs, mostly from liquid drops on ceramics or glass and then raised by 28% (the median by which the solid metals' calculated surface energies exceed their liquids' measured surface tensions), and were 0.76 J/m² too high on average, most of all on nitrides, SiC and diamond, and their differences were worse than predicting none (1.04 against 0.54 J/m²). The dipole is unchecked. Where two metals' barriers were calculated to differ by 0.65 eV or more, the measured difference was typically a third of that, so a ranking of metals is the calculation's, and may not hold in real contacts. The 25 electron barriers that were calculated at 0.6 eV or less, with 1.5 eV or more for holes, were 0.5 eV too low on average. About a fifth of the library was added after this comparison: most of its magnets, ordered alloys and semimetals, every crystal of over 24 atoms, and those with Pr, Nd or a noble gas. Eleven electron barriers with those metals, seven of them Cr's, were then 0.77 eV off, or 0.43 without Cr on BN, which was 2.2 eV too low. Three more were stopped unfinished.", "properties": {"electron barrier": {"bar": "missed, with an error in a change of substrate of 0.63 eV, against a bar of 0.40 and 1.31 for predicting no change", "least_change_taken_as_resolved": "0.65 eV"}, "hole barrier": {"bar": "missed, with an error in a change of substrate of 0.80 eV, against a bar of 0.40 and 1.71 for predicting no change", "least_change_taken_as_resolved": "0.8 eV"}}, "failed": {"a barrier's change between two metals on one substrate": "an error of 0.44 eV, against a bar of 0.40 and 0.38 for predicting no change", "work of separation": "an error in a change of 1.04 J/m², against a bar of 0.45 and 0.54 for predicting no change"}}, "known_limit": "Against measurements of liquid metals on crystals with a gap, this method's works of separation did worse than predicting no change. They are those of ideal, clean faces, and can be many times the measured ones, above all on diamond, SiC and nitrides. Our DFT code often warns that a k-mesh, which is shifted off Γ, lacks the crystal's symmetry. For 107 bulk crystals with that warning, the HSE06 gaps were within 0.1 eV of VASP's. Its effect on the slabs is untested.", "warnings": ["Spin–orbit coupling may close or invert BaBiO₃'s gap, which these edges don't allow for, so they may be out by a few tenths of an eV.", "Nothing tests how far the two crystals would react in time, or whether this interface could be grown. Other faces, endings or oxygen contents can give very different values."], "caution": "Some of these results are doubtful; see the notes after them.", "substrate": {"formula": "BaBiO3", "space_group": "C2/m", "lattice_lengths_A": [10.615, 6.133, 6.196], "face": "(001)", "cells_in_the_ending": 2, "outer_planes_before_relaxing": "Bi, O₂ at 0.9 Å, Ba₂O₄ at 1.4 Å, Bi₂ at 2.5 Å", "on_the_relaxed_bare_face": "each element's outermost atom lies at a depth of 0.0 Å for Bi, 0.6 Å for O and 1.1 Å for Ba", "hse06_gap_eV": 0.59, "r2scan_rvv10_gap_without_spin_orbit_coupling_eV": 0.24, "spin_orbit_coupling_included": true, "bare_ionisation_energy_eV": 3.85, "bare_electron_affinity_eV": 3.26}, "film": {"formula": "Pt6Si5", "space_group": "P2_1/m", "lattice_lengths_A": [6.174, 3.518, 15.455], "face": "(001)", "cells_in_the_ending": 1, "outer_planes_before_relaxing": "Si, PtSi at 0.8 Å, Pt₂ at 2.5 Å", "on_the_relaxed_bare_face": "each element's outermost atom lies at a depth of 0.0 Å for Si and 0.3 Å for Pt", "note": "The lattice lengths are the unstrained crystal's, and the bare levels the strained film's.", "bare_work_function_eV": 4.98}, "fit": "3 cells of Pt₆Si₅(001) on 2 of BaBiO₃(001), with [100] along [010], in 65.1 Å² and 166 atoms; the film is strained by +0.6% and −0.7% in the plane and +0.2% along its normal", "values": {"electron_barrier_eV": 0.28, "hole_barrier_eV": 0.31, "work_of_separation_J_per_m2": 2.66, "shortest_distance_across_A": 1.59, "interface_dipole_eV": 1.43}, "standard_errors": {"electron_barrier_eV": 0.2, "hole_barrier_eV": 0.2, "interface_dipole_eV": 0.2}, "definitions": {"electron_barrier_eV": "The substrate's conduction edge less the Fermi level.", "hole_barrier_eV": "The Fermi level less the substrate's valence edge.", "work_of_separation_J_per_m2": "The energy to part the interface into two relaxed slabs, with the film still strained.", "shortest_distance_across_A": "The shortest distance between an atom of the substrate and one of the film.", "interface_dipole_eV": "How far joining raises the film's levels against the substrate's, from where a common vacuum level puts them.", "standard_errors": "Rough allowances for tied endings, a field in a slab, charge in r²SCAN's bands or a semimetal's gap on the k-mesh. They aren't statistical, and leave out the method's own error."}, "search": ["the learned potential PET-MAD, with D3's dispersion, relaxed 48 placings of 3 pairs of endings, and has a work of separation of 2.47 J/m² for this one", "BaBiO₃(001) is made neutral by a partly filled outer plane, and ends, before relaxing and in 2 cells of its face, in Bi, O₂ at 0.9 Å, Ba₂O₄ at 1.4 Å, Bi₂ at 2.5 Å", "Pt₆Si₅ ends, before relaxing and in one cell of its face, in Si, PtSi at 0.8 Å, Pt₂ at 2.5 Å"], "other_endings": ["in the same DFT with Pt₆Si₅ ending in PtSi, Pt at 0.4 Å, Pt at 2.0 Å, PtSi at 2.3 Å, which ranks 0.98 J/m² behind: electron barrier 0.14 eV, hole barrier 0.45 eV, dipole +1.79 eV and work of separation 1.69 J/m², with a bare work function of 5.19 eV for Pt₆Si₅ and Si–O nearest across (its joined cell's furthest atom, of O, moved 1.24 Å; less sure, for a rearranged joined cell)", "in the same DFT with Pt₆Si₅ ending in Pt, PtSi at 0.4 Å, Si at 1.7 Å, PtSi at 2.6 Å, which ranks 1.30 J/m² behind: electron barrier 0.32 eV, hole barrier 0.27 eV, dipole +1.61 eV and work of separation 1.23 J/m², with a bare work function of 5.20 eV for Pt₆Si₅ and Si–O nearest across (its joined cell's furthest atom, of O, moved 1.45 Å; less sure, for charge in r²SCAN's own bands, a rearranged joined cell and the start of a reaction or of mixing)"], "bonding": "shortest distance across 1.59 Å (Si–O, the film's atom first); contacts within 1.17 times their covalent radii and 0.7 Å of both atoms' shortest: Si–O 6.1 per nm² at 1.59–1.71 Å, Si–Ba 1.5 per nm² at 3.65 Å, Pt–Ba 3.1 per nm² at 3.73–3.77 Å", "structure": {"cell_A": [[3.068, 5.31, 0.0], [-9.191, 5.31, 0.0], [0.0, 0.0, 53.76]], "symbols": "Bi O O Ba Ba O O O O Bi Bi O O O O Ba Ba O O Bi Bi O O Ba Ba O O O O Bi Bi O O O O Ba Ba O O Bi Bi O O Ba Ba O O O O Bi Bi O O O O Ba Ba O O Bi Bi O O Ba Ba O O O O Bi Bi O O O O Ba Ba O O Bi Bi O O Ba Ba O O O O Bi Bi O O O O Ba Ba O O Bi Pt Si Pt Pt Si Pt Si Pt Si Pt Pt Si Si Pt Pt Si Si Pt Pt Si Pt Si Pt Si Pt Pt Si Pt Si Pt Si Pt Pt Si Si Pt Pt Si Si Pt Pt Si Pt Si Pt Si Pt Pt Si Pt Si Pt Si Pt Pt Si Si Pt Pt Si Si Pt Pt Si Pt Si", "substrate_atoms": 100, "positions_from_the_learned_potential_A": [[-5.9, 6.88, 6.71], [-0.72, 0.74, 7.38], [-4.17, 5.95, 7.27], [-2.46, 8.42, 7.8], [-0.23, 3.38, 7.77], [-2.85, 3.33, 8.09], [-6.97, 5.79, 8.11], [-5.45, 8.48, 7.96], [-1.29, 5.94, 8.05], [-2.92, 5.17, 9.0], [-5.91, 10.45, 8.89], [-0.06, 1.66, 10.03], [-4.65, 4.53, 10.0], [-3.14, 7.02, 10.02], [1.5, 4.32, 9.73], [-5.92, 6.99, 10.3], [0.21, 6.84, 10.09], [-1.66, 4.42, 10.56], [-4.8, 9.72, 10.5], [-2.87, 8.74, 11.51], [0.15, 3.4, 11.46], [-7.21, 7.71, 12.44], [-1.08, 7.71, 12.44], [-2.92, 5.23, 12.8], [-9.05, 5.23, 12.8], [0.39, 5.14, 13.02], [-4.25, 7.71, 13.02], [-5.74, 5.14, 13.02], [-1.19, 2.4, 13.02], [-2.92, 1.69, 14.02], [-5.98, 7.0, 14.02], [-6.22, 8.85, 15.03], [-1.58, 6.28, 15.03], [-3.16, 3.54, 15.03], [-7.71, 6.28, 15.03], [-5.98, 3.45, 15.25], [0.15, 3.45, 15.25], [-1.68, 0.97, 15.61], [-4.75, 6.28, 15.61], [-2.94, 5.24, 16.55], [-9.07, 5.24, 16.55], [-4.19, 9.5, 17.5], [-1.13, 4.19, 17.5], [-2.96, 1.71, 17.85], [-6.02, 7.02, 17.85], [0.35, 1.62, 18.07], [-4.29, 4.2, 18.07], [-2.71, 6.93, 18.07], [1.84, 4.2, 18.07], [0.11, 3.48, 19.08], [-6.02, 3.48, 19.08], [-6.27, 5.34, 20.08], [-1.62, 2.76, 20.08], [-0.14, 5.34, 20.08], [-4.69, 8.07, 20.08], [-2.95, 5.25, 20.3], [-6.01, 10.56, 20.3], [1.34, 2.77, 20.66], [-4.79, 2.77, 20.66], [-2.98, 1.72, 21.6], [-6.04, 7.03, 21.6], [-4.23, 5.99, 22.55], [1.9, 5.99, 22.55], [0.06, 3.51, 22.9], [-6.07, 3.51, 22.9], [-5.82, 8.73, 23.12], [-1.27, 5.99, 23.12], [-2.76, 3.42, 23.12], [-7.4, 5.99, 23.12], [-6.06, 10.58, 24.13], [-3.0, 5.27, 24.13], [-3.24, 7.13, 25.13], [1.4, 4.56, 25.13], [-0.18, 1.82, 25.13], [-4.73, 4.56, 25.13], [-3.0, 1.73, 25.35], [-6.06, 7.04, 25.35], [-7.9, 4.56, 25.71], [-1.77, 4.56, 25.71], [0.05, 3.65, 26.72], [-6.11, 3.53, 26.66], [-4.22, 2.56, 27.67], [-7.45, 7.78, 27.65], [0.11, 0.22, 27.91], [-3.1, 5.31, 27.89], [-6.07, 5.09, 28.12], [-1.26, 2.95, 28.45], [0.49, 5.41, 27.96], [-4.39, 7.64, 28.02], [-6.13, 7.23, 29.2], [-3.02, 2.0, 29.28], [-3.71, 3.95, 30.17], [0.71, 1.5, 30.86], [-6.08, 9.21, 29.94], [-2.12, 6.36, 30.25], [0.48, 4.03, 30.32], [-3.29, 8.87, 30.29], [-5.43, 5.82, 31.56], [-1.38, 3.68, 32.16], [-3.03, 5.2, 31.69], [-2.32, 4.16, 47.02], [-0.02, 4.6, 47.05], [-1.94, 1.29, 46.59], [-1.26, 6.01, 45.08], [-3.16, 2.72, 45.02], [-0.85, 3.17, 44.73], [0.12, 4.85, 43.38], [-0.65, 7.06, 42.58], [-1.25, 2.48, 42.52], [0.02, 4.69, 40.97], [-2.67, 3.58, 40.9], [-0.78, 6.83, 40.07], [-0.79, 3.27, 39.21], [0.37, 5.26, 38.16], [-3.02, 2.95, 38.2], [-1.85, 4.9, 37.21], [-1.92, 1.29, 36.27], [-0.27, 4.69, 35.23], [-2.82, 3.42, 35.46], [-0.61, 6.83, 34.1], [1.69, 5.9, 33.57], [-1.33, 3.02, 33.63], [-5.38, 5.93, 47.02], [-3.09, 6.37, 47.05], [-5.0, 3.06, 46.59], [-4.32, 7.78, 45.08], [-6.22, 4.49, 45.02], [-3.92, 4.94, 44.73], [-2.95, 6.62, 43.38], [-3.71, 8.83, 42.58], [-4.31, 4.25, 42.52], [-3.04, 6.46, 40.97], [-5.73, 5.35, 40.9], [-3.85, 8.6, 40.07], [-3.85, 5.04, 39.21], [-2.66, 7.05, 38.27], [-6.08, 4.73, 38.21], [-4.82, 6.79, 37.18], [-5.03, 3.15, 36.35], [-2.87, 6.33, 35.55], [-5.71, 5.37, 35.55], [-4.55, 7.37, 34.14], [-2.43, 8.45, 33.82], [-5.87, 5.43, 33.05], [0.75, 2.39, 47.02], [-6.15, 8.14, 47.05], [-8.06, 4.83, 46.59], [1.8, 4.24, 45.08], [-0.09, 0.95, 45.02], [-6.98, 6.71, 44.73], [-6.01, 8.39, 43.38], [2.41, 5.29, 42.58], [-7.38, 6.02, 42.52], [-6.1, 8.23, 40.97], [0.4, 1.81, 40.9], [2.28, 5.06, 40.07], [-6.92, 6.81, 39.21], [-5.72, 8.8, 38.26], [0.04, 1.15, 38.23], [1.2, 3.19, 37.27], [-8.01, 4.99, 36.32], [-6.19, 8.32, 35.58], [0.34, 1.83, 35.56], [1.49, 3.41, 33.76], [-8.0, 4.69, 33.74], [0.63, 1.28, 32.43]], "relaxed_positions_A": [[-5.9, 6.88, 6.71], [-0.72, 0.74, 7.38], [-4.17, 5.95, 7.27], [-2.46, 8.42, 7.8], [-0.23, 3.38, 7.77], [-2.85, 3.33, 8.09], [-6.97, 5.79, 8.11], [-5.45, 8.48, 7.96], [-1.29, 5.94, 8.05], [-2.92, 5.17, 9.0], [-5.91, 10.45, 8.89], [-0.06, 1.66, 10.03], [-4.65, 4.53, 10.0], [-3.14, 7.02, 10.02], [1.5, 4.32, 9.73], [-5.92, 6.99, 10.3], [0.21, 6.84, 10.09], [-1.66, 4.42, 10.56], [-4.8, 9.72, 10.5], [-2.87, 8.74, 11.51], [0.15, 3.4, 11.46], [-7.21, 7.71, 12.44], [-1.08, 7.71, 12.44], [-2.92, 5.23, 12.8], [-9.05, 5.23, 12.8], [0.39, 5.14, 13.02], [-4.25, 7.71, 13.02], [-5.74, 5.14, 13.02], [-1.19, 2.4, 13.02], [-2.92, 1.69, 14.02], [-5.98, 7.0, 14.02], [-6.22, 8.85, 15.03], [-1.58, 6.28, 15.03], [-3.16, 3.54, 15.03], [-7.71, 6.28, 15.03], [-5.98, 3.45, 15.25], [0.15, 3.45, 15.25], [-1.68, 0.97, 15.61], [-4.75, 6.28, 15.61], [-2.94, 5.24, 16.55], [-9.07, 5.24, 16.55], [-4.19, 9.5, 17.5], [-1.13, 4.19, 17.5], [-2.96, 1.71, 17.85], [-6.02, 7.02, 17.85], [0.35, 1.62, 18.07], [-4.29, 4.2, 18.07], [-2.71, 6.93, 18.07], [1.84, 4.2, 18.07], [0.11, 3.48, 19.08], [-6.02, 3.48, 19.08], [-6.27, 5.34, 20.08], [-1.62, 2.76, 20.08], [-0.14, 5.34, 20.08], [-4.69, 8.07, 20.08], [-2.95, 5.25, 20.3], [-6.01, 10.56, 20.3], [1.34, 2.77, 20.66], [-4.79, 2.77, 20.66], [-2.98, 1.72, 21.6], [-6.04, 7.03, 21.6], [-4.23, 5.99, 22.55], [1.9, 5.99, 22.55], [0.06, 3.51, 22.9], [-6.07, 3.51, 22.9], [-5.82, 8.73, 23.12], [-1.27, 5.99, 23.12], [-2.76, 3.42, 23.12], [-7.4, 5.99, 23.12], [-6.06, 10.58, 24.13], [-3.0, 5.27, 24.13], [-3.24, 7.13, 25.13], [1.4, 4.56, 25.13], [-0.18, 1.82, 25.13], [-4.73, 4.56, 25.13], [-3.0, 1.73, 25.35], [-6.06, 7.04, 25.35], [-7.9, 4.56, 25.71], [-1.77, 4.56, 25.71], [0.05, 3.66, 26.72], [-6.11, 3.53, 26.63], [-4.26, 2.59, 27.68], [-7.45, 7.74, 27.79], [0.13, 0.22, 27.91], [-3.1, 5.32, 27.87], [-6.06, 5.12, 28.04], [-1.32, 3.04, 28.48], [0.5, 5.47, 27.94], [-4.38, 7.66, 28.0], [-6.08, 7.2, 29.25], [-3.02, 2.03, 29.28], [-3.79, 4.03, 30.17], [0.81, 1.5, 30.78], [-6.04, 9.19, 29.92], [-2.12, 6.36, 30.21], [0.52, 4.05, 30.27], [-3.26, 8.84, 30.2], [-5.19, 6.69, 32.59], [-1.41, 3.68, 32.1], [-2.96, 5.18, 31.68], [-2.43, 4.11, 46.97], [-0.13, 4.55, 47.0], [-2.05, 1.24, 46.55], [-1.37, 5.96, 45.03], [-3.27, 2.67, 44.98], [-0.96, 3.12, 44.68], [0.0, 4.8, 43.33], [-0.76, 7.01, 42.53], [-1.36, 2.44, 42.48], [-0.09, 4.65, 40.93], [-2.78, 3.53, 40.85], [-0.9, 6.78, 40.02], [-0.9, 3.22, 39.16], [0.25, 5.21, 38.11], [-3.13, 2.9, 38.16], [-1.96, 4.9, 37.08], [-2.04, 1.29, 36.23], [-0.31, 4.68, 35.15], [-2.88, 3.41, 35.39], [-0.52, 6.79, 33.94], [1.65, 5.85, 33.39], [-1.35, 2.96, 33.57], [-5.49, 5.88, 46.97], [-3.2, 6.32, 47.0], [-5.11, 3.01, 46.55], [-4.43, 7.73, 45.03], [-6.33, 4.44, 44.98], [-4.03, 4.89, 44.68], [-3.06, 6.57, 43.33], [-3.82, 8.78, 42.53], [-4.42, 4.21, 42.48], [-3.15, 6.42, 40.93], [-5.84, 5.3, 40.85], [-3.96, 8.55, 40.02], [-3.96, 4.99, 39.16], [-2.74, 6.97, 38.23], [-6.19, 4.66, 38.21], [-4.94, 6.71, 37.18], [-5.1, 3.12, 36.34], [-3.17, 6.4, 35.52], [-5.87, 5.28, 35.56], [-4.52, 7.57, 33.89], [-2.29, 8.38, 33.77], [-5.88, 5.29, 33.21], [0.63, 2.34, 46.97], [-6.26, 8.09, 47.0], [-8.18, 4.78, 46.55], [1.69, 4.19, 45.03], [-0.2, 0.9, 44.98], [-7.09, 6.66, 44.68], [-6.12, 8.34, 43.33], [2.3, 5.24, 42.53], [-7.49, 5.98, 42.48], [-6.21, 8.19, 40.93], [0.29, 1.76, 40.85], [2.17, 5.01, 40.02], [-7.03, 6.76, 39.16], [-5.85, 8.75, 38.19], [-0.06, 1.09, 38.19], [1.11, 3.16, 37.2], [-8.15, 4.93, 36.31], [-6.21, 8.2, 35.47], [0.22, 1.8, 35.54], [1.41, 3.36, 33.74], [-8.07, 4.76, 33.76], [0.6, 1.31, 32.34]], "largest_force_eV_per_A": 0.019}, "notes_on_the_results": {"warnings": ["BaBiO₃'s bare levels, and so the dipole, are those of its partly filled plane, and may be far from a real surface's. So may the line-up, where the crystals hardly bond.", "The Fermi level has reached r²SCAN's own valence band, whose carriers hold it back, so the barriers are less sure. The edges are read just behind the relaxed atoms.", "The joined cell has rearranged, moving an atom of O in BaBiO₃ by 3.0 Å and an atom of Si in Pt₆Si₅ by 1.7 Å, and another search could end elsewhere.", "The crystals have begun to react or mix, and the values include that. These atoms have lost at least half of their shortest bonds to their own crystal, and are bonded to the other: 2 O of BaBiO₃ (from Bi to Si).", "Alone, the slab of Pt₆Si₅ has rearranged, moving an atom of Si by 1.9 Å, much as in the joined cell. Its bare levels are that slab's, and the work is measured against it."]}, "run_times": ["structure search with the learned potential PET-MAD and D3 (166 atoms): 746 s on 16 vCPUs (AMD EPYC).", "r²SCAN+rVV10 potentials and edges of a bulk crystal in our DFT code (10 atoms): 6 s on 16 vCPUs (Intel Xeon).", "HSE06 band edges of a bulk crystal in our DFT code (10 atoms): 16 s on 16 vCPUs (AMD EPYC).", "r²SCAN+rVV10 relaxation of a slab in our DFT code, 7 runs (66 to 166 atoms): 104 to 1,095 s each on 16 vCPUs (AMD EPYC).", "r²SCAN+rVV10 single point of a slab in our DFT code, 3 runs (166 atoms): 299 to 343 s each on 60 vCPUs (AMD EPYC, Intel Xeon).", "r²SCAN+rVV10 single point of a slab in our DFT code, 4 runs (66 to 100 atoms): 76 to 149 s each on 16 vCPUs (AMD EPYC, Intel Xeon)."]}